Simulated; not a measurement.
{"material": "P4/nmm SrTiN₂(001) on Fm-3m CaSe(100)", "family": "junctions of semiconductors and insulators", "design": {"substrate": "CaSe", "film": "SrTiN2", "fit": 1}, "method": "One abrupt interface between two stoichiometric slabs in vacuum, at 0 K, with the film strained to the substrate. Indices are on the axes of each space group's standard setting. Each crystal was relaxed beforehand in r²SCAN+rVV10 in VASP. The learned potential PET-MAD ranked its faces and endings, and with D3 chose the arrangement, and but for magnetic metals and some other magnets set the film's thinning and inner displacements and each slab's far face, which DFT holds as they are. r²SCAN+rVV10 in our DFT code (PAW, 480 eV, dipole correction) relaxed up to 6 Å on each side of the interface, and the same atoms of each slab alone, for up to three pairs of endings. The values are those of the pair with the highest work of separation less the cost of its two cuts, which is the potential's less what the bare slabs gain in DFT. Band edges are those of the unstrained bulk crystals in HSE06, plus any spin–orbit shift from r²SCAN in VASP, lined up by the atoms' potentials in each slab's middle, and followed to the interface along any field there.", "check_against_measurements": {"summary": "The valence offsets were compared with published measurements on 103 pairs, whatever face was measured, and the conduction offsets on 40, many of them derived from measured gaps. They were 0.91 and 0.93 eV off (root mean square). Half of the valence offsets were within 0.38 eV, but 19 missed by over 1 eV, and the worst by 3.9 eV. Sorted afterwards, those with a face that is said to be made neutral by a partly filled plane, or with a warning of a field, did no better than predicting no change, and those with a gap of over 6 eV were about 1.2 eV off. The work and the dipole are unchecked. About a fifth of the library was added after this comparison: most of its magnets, ordered alloys and semimetals, every crystal of over 24 atoms, and those with Pr, Nd or a noble gas.", "properties": {"valence offset": {"bar": "missed, with a mean error in a change of 0.92 eV, against a bar of 0.35 and 1.76 for predicting no change", "least_change_taken_as_resolved": "0.95 eV"}, "conduction offset": {"bar": "missed, with a mean error in a change of 0.70 eV, against a bar of 0.35 and 1.42 for predicting no change", "least_change_taken_as_resolved": "0.95 eV"}}}, "known_limit": "Our DFT code often warns that a k-mesh, which is shifted off Γ, lacks the crystal's symmetry. For 107 bulk crystals with that warning, the HSE06 gaps were within 0.1 eV of VASP's. Its effect on the slabs is untested.", "warnings": ["Nothing tests how far the two crystals would react in time, or whether this interface could be grown. Other faces, endings or oxygen contents can give very different values."], "substrate": {"formula": "CaSe", "space_group": "Fm-3m", "lattice_lengths_A": [5.92, 5.92, 5.92], "face": "(100)", "cells_in_the_ending": 1, "outer_planes_before_relaxing": "CaSe, CaSe at 3.0 Å", "on_the_relaxed_bare_face": "each element's outermost atom lies at a depth of 0.0 Å for Se and 0.1 Å for Ca", "hse06_gap_eV": 2.85, "r2scan_rvv10_gap_without_spin_orbit_coupling_eV": 2.46, "spin_orbit_coupling_included": true, "bare_ionisation_energy_eV": 5.03, "bare_electron_affinity_eV": 2.18}, "film": {"formula": "SrTiN2", "space_group": "P4/nmm", "lattice_lengths_A": [3.877, 3.877, 7.692], "face": "(001)", "cells_in_the_ending": 1, "outer_planes_before_relaxing": "SrN, Ti at 1.9 Å, N₂ at 2.6 Å", "on_the_relaxed_bare_face": "each element's outermost atom lies at a depth of 0.0 Å for Sr, 0.2 Å for N and 2.0 Å for Ti", "note": "The lattice lengths are the unstrained crystal's, and the bare levels the strained film's.", "hse06_gap_eV": 1.92, "r2scan_rvv10_gap_without_spin_orbit_coupling_eV": 1.15, "spin_orbit_coupling_included": true, "bare_ionisation_energy_eV": 2.77, "bare_electron_affinity_eV": 0.85}, "fit": "5 cells of SrTiN₂(001) on 4 of CaSe(100), with [2-10] along [011], in 70.1 Å² and 176 atoms; the film is strained by −3.4% and −3.4% in the plane and +3.2% along its normal", "values": {"valence_offset_eV": 1.43, "conduction_offset_eV": 0.5, "work_of_separation_J_per_m2": 0.43, "shortest_distance_across_A": 2.71, "interface_dipole_eV": -0.83, "alignment": "staggered (type II), with the lower conduction edge in CaSe and the higher valence edge in SrTiN₂"}, "standard_errors": {}, "definitions": {"valence_offset_eV": "The film's valence edge less the substrate's.", "conduction_offset_eV": "The film's conduction edge less the substrate's.", "work_of_separation_J_per_m2": "The energy to part the interface into two relaxed slabs, with the film still strained.", "shortest_distance_across_A": "The shortest distance between an atom of the substrate and one of the film.", "interface_dipole_eV": "How far joining raises the film's levels against the substrate's, from where a common vacuum level puts them."}, "search": ["the learned potential PET-MAD, with D3's dispersion, relaxed 32 placings, and has a work of separation of 0.56 J/m² for this one", "CaSe ends, before relaxing and in one cell of its face, in CaSe, CaSe at 3.0 Å", "SrTiN₂ ends, before relaxing and in one cell of its face, in SrN, Ti at 1.9 Å, N₂ at 2.6 Å"], "other_endings": [], "bonding": "shortest distance across 2.71 Å (N–Ca, the film's atom first); contacts within 1.17 times their covalent radii and 0.7 Å of both atoms' shortest: N–Ca 1.4 per nm² at 2.71 Å, Sr–Se 5.7 per nm² at 3.36–3.39 Å, Sr–Ca 7.1 per nm² at 3.65–3.86 Å", "structure": {"cell_A": [[8.373, 0.0, 0.0], [0.0, 8.373, 0.0], [0.0, 0.0, 56.0]], "symbols": "Ca Se Ca Se Ca Se Ca Se Ca Se Ca Se Ca Se Ca Se Ca Se Ca Se Ca Se Ca Se Ca Se Ca Se Ca Se Ca Se Ca Se Ca Se Ca Se Ca Se Ca Se Ca Se Ca Se Ca Se Ca Se Ca Se Ca Se Ca Se Sr N Ti N N Ti N Sr Sr N Ti N N Ti N Sr Sr N Ti N N Ti N Sr Sr N Ti N N Ti N Sr Sr N Ti N N Ti N Sr Sr N Ti N N Ti N Sr Sr N Ti N N Ti N Sr Sr N Ti N N Ti N Sr Sr N Ti N N Ti N Sr Sr N Ti N N Ti N Sr Sr N Ti N N Ti N Sr Sr N Ti N N Ti N Sr Sr N Ti N N Ti N Sr Sr N Ti N N Ti N Sr Sr N Ti N N Ti N Sr", "substrate_atoms": 56, "positions_from_the_learned_potential_A": [[0.0, 8.37, 6.84], [2.09, 2.09, 6.73], [2.09, 2.09, 9.7], [8.37, 8.37, 9.74], [0.0, 0.0, 12.68], [2.09, 2.09, 12.68], [2.09, 2.09, 15.64], [0.0, 0.0, 15.64], [0.0, 0.0, 18.6], [2.09, 2.09, 18.6], [2.1, 2.07, 21.52], [0.0, 0.0, 21.56], [0.01, 0.0, 24.37], [2.06, 2.07, 24.6], [0.0, 4.19, 6.84], [2.09, 6.28, 6.73], [2.09, 6.28, 9.7], [8.37, 4.19, 9.74], [0.0, 4.19, 12.68], [2.09, 6.28, 12.68], [2.09, 6.28, 15.64], [0.0, 4.19, 15.64], [0.0, 4.19, 18.6], [2.09, 6.28, 18.6], [2.12, 6.29, 21.52], [0.0, 4.19, 21.53], [8.37, 4.19, 24.3], [2.12, 6.25, 24.6], [4.19, 8.37, 6.84], [6.28, 2.09, 6.73], [6.28, 2.09, 9.7], [4.18, 8.37, 9.74], [4.19, 0.0, 12.68], [6.28, 2.09, 12.68], [6.28, 2.09, 15.64], [4.19, 0.0, 15.64], [4.19, 0.0, 18.6], [6.28, 2.09, 18.6], [6.26, 2.09, 21.52], [4.19, 0.0, 21.61], [4.2, 0.0, 24.55], [6.26, 2.13, 24.6], [4.19, 4.19, 6.84], [6.28, 6.28, 6.73], [6.28, 6.28, 9.7], [4.18, 4.19, 9.74], [4.19, 4.19, 12.68], [6.28, 6.28, 12.68], [6.28, 6.28, 15.64], [4.19, 4.19, 15.64], [4.19, 4.19, 18.6], [6.28, 6.28, 18.6], [6.27, 6.3, 21.52], [4.19, 4.19, 21.55], [4.18, 4.19, 24.37], [6.31, 6.31, 24.6], [0.89, 6.71, 49.27], [6.75, 7.55, 49.01], [6.74, 7.55, 47.18], [0.04, 0.01, 46.47], [7.58, 5.87, 46.47], [0.88, 6.71, 45.78], [0.88, 6.71, 43.93], [6.74, 7.55, 43.77], [0.88, 6.71, 41.27], [6.74, 7.55, 41.1], [6.74, 7.55, 39.26], [0.04, 0.01, 38.55], [7.58, 5.87, 38.55], [0.88, 6.71, 37.84], [0.88, 6.71, 35.99], [6.74, 7.55, 35.82], [0.88, 6.71, 33.33], [6.74, 7.55, 33.16], [6.72, 7.54, 31.31], [0.04, 0.01, 30.75], [7.55, 5.86, 30.62], [0.86, 6.75, 29.93], [0.82, 6.75, 28.11], [6.71, 7.45, 27.74], [2.56, 3.36, 49.27], [0.05, 4.2, 49.01], [0.05, 4.2, 47.18], [1.72, 5.04, 46.47], [0.88, 2.52, 46.47], [2.56, 3.36, 45.78], [2.56, 3.36, 43.93], [0.05, 4.2, 43.77], [2.56, 3.36, 41.27], [0.04, 4.2, 41.1], [0.05, 4.2, 39.26], [1.72, 5.04, 38.55], [0.88, 2.52, 38.55], [2.56, 3.36, 37.84], [2.56, 3.36, 35.99], [0.05, 4.2, 35.82], [2.56, 3.36, 33.33], [0.04, 4.2, 33.16], [0.04, 4.2, 31.31], [1.71, 5.06, 30.61], [0.9, 2.53, 30.59], [2.6, 3.38, 29.92], [2.61, 3.42, 28.11], [0.05, 4.19, 27.99], [5.91, 5.04, 49.27], [3.4, 5.87, 49.01], [3.4, 5.88, 47.18], [5.07, 6.71, 46.47], [4.23, 4.2, 46.47], [5.91, 5.04, 45.78], [5.91, 5.04, 43.93], [3.4, 5.88, 43.77], [5.91, 5.04, 41.27], [3.39, 5.87, 41.1], [3.39, 5.88, 39.26], [5.07, 6.71, 38.55], [4.23, 4.2, 38.55], [5.91, 5.04, 37.84], [5.91, 5.04, 35.99], [3.4, 5.88, 35.82], [5.91, 5.04, 33.33], [3.39, 5.87, 33.16], [3.38, 5.89, 31.31], [5.04, 6.72, 30.57], [4.23, 4.2, 30.75], [5.87, 5.02, 29.92], [5.87, 4.97, 28.11], [3.3, 5.9, 27.74], [7.59, 1.69, 49.27], [5.07, 2.52, 49.01], [5.07, 2.53, 47.18], [6.74, 3.36, 46.47], [5.9, 0.85, 46.47], [7.58, 1.69, 45.78], [7.58, 1.69, 43.93], [5.07, 2.53, 43.77], [7.58, 1.69, 41.27], [5.07, 2.53, 41.1], [5.07, 2.53, 39.26], [6.74, 3.36, 38.55], [5.91, 0.85, 38.55], [7.58, 1.69, 37.84], [7.58, 1.69, 35.99], [5.07, 2.53, 35.82], [7.58, 1.69, 33.33], [5.07, 2.53, 33.16], [5.08, 2.51, 31.31], [6.75, 3.34, 30.61], [5.89, 0.82, 30.58], [7.59, 1.65, 29.92], [7.63, 1.63, 28.1], [5.16, 2.49, 27.72], [4.24, 0.02, 49.27], [1.72, 0.85, 49.01], [1.72, 0.85, 47.18], [3.39, 1.69, 46.47], [2.56, 7.55, 46.47], [4.23, 0.01, 45.78], [4.23, 0.01, 43.93], [1.72, 0.85, 43.77], [4.23, 0.02, 41.27], [1.72, 0.85, 41.1], [1.72, 0.85, 39.26], [3.39, 1.69, 38.55], [2.56, 7.55, 38.55], [4.23, 0.01, 37.84], [4.23, 0.01, 35.99], [1.72, 0.85, 35.82], [4.23, 0.02, 33.33], [1.72, 0.85, 33.16], [1.73, 0.86, 31.31], [3.42, 1.68, 30.59], [2.56, 7.58, 30.58], [4.23, 0.02, 29.84], [4.22, 0.01, 27.97], [1.74, 0.94, 27.74]], "relaxed_positions_A": [[0.0, 8.37, 6.84], [2.09, 2.09, 6.73], [2.09, 2.09, 9.7], [8.37, 8.37, 9.74], [0.0, 0.0, 12.68], [2.09, 2.09, 12.68], [2.09, 2.09, 15.64], [0.0, 0.0, 15.64], [0.0, 0.0, 18.6], [2.09, 2.09, 18.6], [2.12, 2.06, 21.58], [0.0, 0.0, 21.54], [0.01, 0.0, 24.41], [2.06, 2.06, 24.58], [0.0, 4.19, 6.84], [2.09, 6.28, 6.73], [2.09, 6.28, 9.7], [8.37, 4.19, 9.74], [0.0, 4.19, 12.68], [2.09, 6.28, 12.68], [2.09, 6.28, 15.64], [0.0, 4.19, 15.64], [0.0, 4.19, 18.6], [2.09, 6.28, 18.6], [2.13, 6.31, 21.59], [0.0, 4.19, 21.51], [8.37, 4.19, 24.31], [2.13, 6.24, 24.58], [4.19, 8.37, 6.84], [6.28, 2.09, 6.73], [6.28, 2.09, 9.7], [4.18, 8.37, 9.74], [4.19, 0.0, 12.68], [6.28, 2.09, 12.68], [6.28, 2.09, 15.64], [4.19, 0.0, 15.64], [4.19, 0.0, 18.6], [6.28, 2.09, 18.6], [6.24, 2.07, 21.58], [4.19, 0.0, 21.6], [4.2, 0.0, 25.04], [6.25, 2.14, 24.58], [4.19, 4.19, 6.84], [6.28, 6.28, 6.73], [6.28, 6.28, 9.7], [4.18, 4.19, 9.74], [4.19, 4.19, 12.68], [6.28, 6.28, 12.68], [6.28, 6.28, 15.64], [4.19, 4.19, 15.64], [4.19, 4.19, 18.6], [6.28, 6.28, 18.6], [6.26, 6.32, 21.58], [4.19, 4.19, 21.54], [4.18, 4.18, 24.41], [6.33, 6.32, 24.58], [0.88, 6.71, 49.16], [6.74, 7.54, 48.9], [6.74, 7.55, 47.07], [0.04, 0.01, 46.36], [7.57, 5.87, 46.36], [0.88, 6.71, 45.67], [0.88, 6.71, 43.83], [6.74, 7.55, 43.66], [0.88, 6.71, 41.16], [6.74, 7.55, 41.0], [6.74, 7.55, 39.15], [0.04, 0.01, 38.44], [7.57, 5.87, 38.44], [0.88, 6.71, 37.73], [0.88, 6.71, 35.88], [6.74, 7.55, 35.71], [0.88, 6.71, 33.22], [6.74, 7.55, 33.05], [6.72, 7.54, 31.21], [0.04, 0.01, 30.65], [7.55, 5.86, 30.51], [0.86, 6.75, 29.83], [0.81, 6.75, 28.02], [6.72, 7.44, 27.75], [2.56, 3.36, 49.16], [0.04, 4.19, 48.9], [0.04, 4.2, 47.07], [1.71, 5.03, 46.36], [0.88, 2.52, 46.36], [2.55, 3.36, 45.67], [2.55, 3.36, 43.83], [0.04, 4.2, 43.66], [2.55, 3.36, 41.16], [0.04, 4.2, 41.0], [0.04, 4.2, 39.15], [1.71, 5.03, 38.44], [0.88, 2.52, 38.44], [2.55, 3.36, 37.73], [2.55, 3.36, 35.88], [0.04, 4.2, 35.71], [2.55, 3.36, 33.22], [0.04, 4.2, 33.05], [0.04, 4.2, 31.22], [1.71, 5.06, 30.51], [0.9, 2.53, 30.51], [2.59, 3.38, 29.83], [2.6, 3.42, 28.02], [0.04, 4.2, 27.97], [5.91, 5.04, 49.16], [3.39, 5.87, 48.9], [3.39, 5.87, 47.07], [5.06, 6.71, 46.36], [4.22, 4.2, 46.36], [5.9, 5.03, 45.67], [5.9, 5.03, 43.83], [3.39, 5.87, 43.66], [5.9, 5.03, 41.16], [3.39, 5.87, 41.0], [3.39, 5.87, 39.15], [5.06, 6.71, 38.44], [4.23, 4.19, 38.44], [5.9, 5.03, 37.73], [5.9, 5.03, 35.88], [3.39, 5.87, 35.71], [5.9, 5.03, 33.22], [3.39, 5.87, 33.05], [3.38, 5.89, 31.21], [5.03, 6.72, 30.43], [4.23, 4.2, 30.65], [5.86, 5.02, 29.84], [5.86, 4.97, 28.02], [3.28, 5.88, 27.75], [7.58, 1.69, 49.16], [5.07, 2.52, 48.9], [5.06, 2.52, 47.07], [6.74, 3.36, 46.36], [5.9, 0.85, 46.36], [7.58, 1.68, 45.67], [7.58, 1.68, 43.83], [5.06, 2.52, 43.66], [7.58, 1.69, 41.16], [5.06, 2.52, 41.0], [5.06, 2.52, 39.15], [6.74, 3.36, 38.44], [5.9, 0.85, 38.44], [7.57, 1.68, 37.73], [7.58, 1.68, 35.88], [5.06, 2.52, 35.71], [7.58, 1.69, 33.22], [5.06, 2.52, 33.05], [5.07, 2.5, 31.21], [6.75, 3.33, 30.51], [5.88, 0.82, 30.43], [7.59, 1.65, 29.83], [7.64, 1.64, 28.02], [5.17, 2.51, 27.74], [4.23, 0.01, 49.16], [1.72, 0.84, 48.9], [1.71, 0.85, 47.07], [3.39, 1.68, 46.36], [2.55, 7.54, 46.36], [4.23, 0.01, 45.67], [4.23, 0.01, 43.83], [1.72, 0.85, 43.66], [4.23, 0.01, 41.16], [1.71, 0.85, 41.0], [1.71, 0.85, 39.15], [3.39, 1.68, 38.44], [2.55, 7.54, 38.44], [4.23, 0.01, 37.73], [4.23, 0.01, 35.88], [1.72, 0.85, 35.71], [4.23, 0.01, 33.22], [1.71, 0.85, 33.05], [1.74, 0.86, 31.21], [3.42, 1.67, 30.44], [2.57, 7.58, 30.44], [4.22, 0.01, 29.69], [4.22, 0.01, 27.75], [1.72, 0.96, 27.74]], "largest_force_eV_per_A": 0.049}, "run_times": ["structure search with the learned potential PET-MAD and D3 (176 atoms): 298 s on 16 vCPUs (AMD EPYC).", "r²SCAN+rVV10 potentials and edges of a bulk crystal in our DFT code, 2 runs (2 to 8 atoms): 9 to 14 s each on 16 vCPUs (AMD EPYC).", "HSE06 band edges of a bulk crystal in our DFT code, 2 runs (2 to 8 atoms): 4 to 5 s each on 16 vCPUs (AMD EPYC).", "r²SCAN+rVV10 relaxation of a slab in our DFT code, 3 runs (56 to 176 atoms): 52 to 1,383 s each on 16 vCPUs (Intel Xeon).", "r²SCAN+rVV10 single point of a slab in our DFT code (176 atoms): 432 s on 60 vCPUs (Intel Xeon).", "r²SCAN+rVV10 single point of a slab in our DFT code, 2 runs (56 to 120 atoms): 90 to 174 s each on 16 vCPUs (Intel Xeon)."]}